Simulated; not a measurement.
{"series": "Adsorption of light diatomic gases on Si₀.₅Ge₀.₅(100)-(2×1), with one H on each dimer atom", "what_changes": "the molecule", "about": "These values are gathered from the members' own records, and the series may have further members that aren't given here. A pair of members is compared in the methods that have both. The methods disagree on it if two put it in opposite orders, each by more than any stated margin, and it's otherwise too close to tell if one is within that margin. Signs are counted likewise. A percentage is null where the mean size is within the margin. Agreement between methods doesn't show that they're right.", "quantities": [{"quantity": "adsorption energy, in eV", "methods_and_checks": ["Plane-wave PAW DFT, with one adsorbate in a periodic slab's cell. A learned potential proposed the poses, r²SCAN+rVV10 relaxed the best, and the other functionals took its lowest structure, which they relaxed again on metals and left as it was elsewhere, so another form may be lower in them. Each value is for the lowest structure found in which the adsorbate stays whole, counted from the clean slab and the free adsorbate, and is negative for binding. A member that reacted in every start, or in effect in its lowest structure, is missing. Reactions weren't searched for and no barrier was calculated, so a member with no remark on a lower product may be only metastable too. Members can also differ in their cell, as each one's coverage shows, and unlike surfaces in their slab's thickness and in how fully they're ended."], "members": [{"member": "H2", "note": "0.8 per nm²; no bond to the surface; its class is unchecked against measurements; its own record has a doubt", "r²SCAN+rVV10": -0.05, "rev-vdW-DF2": -0.05, "RPBE-D3": -0.07, "HSE06-D3": -0.08, "ωB97M-V": -0.09}, {"member": "N2", "note": "0.8 per nm²; no bond to the surface; its class is unchecked against measurements", "r²SCAN+rVV10": -0.12, "rev-vdW-DF2": -0.11, "RPBE-D3": -0.11, "HSE06-D3": -0.15, "ωB97M-V": -0.15}, {"member": "CO", "note": "0.8 per nm²; no bond to the surface; the search also met a lower product of a reaction, at -0.23 eV in r²SCAN+rVV10; its class is unchecked against measurements", "r²SCAN+rVV10": -0.16, "rev-vdW-DF2": -0.14, "RPBE-D3": -0.14, "HSE06-D3": -0.21, "ωB97M-V": -0.19}, {"member": "NO", "note": "0.8 per nm²; no bond to the surface; the search also met a lower product of a reaction, at -1.10 eV in r²SCAN+rVV10; its class is unchecked against measurements", "r²SCAN+rVV10": -0.23, "rev-vdW-DF2": -0.24, "RPBE-D3": -0.18, "HSE06-D3": -0.15, "ωB97M-V": -0.13}], "agreement": {"margin": 0.05, "all methods": {"on_each_member's_sign": {"agree": 3, "disagree": 0, "too_close_to_tell": 1}, "on_each_pair's_order": {"agree": 1, "disagree": 1, "too_close_to_tell": 4}}, "rev-vdW-DF2 against r²SCAN+rVV10": {"on_each_member's_sign": {"agree": 3, "disagree": 0, "too_close_to_tell": 1}, "on_each_pair's_order": {"agree": 5, "disagree": 0, "too_close_to_tell": 1}, "mean_difference": 0.005, "mean_absolute_difference_as_percent_of_the_mean_size": 7.1, "mean_absolute_difference_in_changes_between_members_as_percent_of_their_mean_size": 17.2}, "RPBE-D3 against r²SCAN+rVV10": {"on_each_member's_sign": {"agree": 3, "disagree": 0, "too_close_to_tell": 1}, "on_each_pair's_order": {"agree": 3, "disagree": 0, "too_close_to_tell": 3}, "mean_difference": 0.015, "mean_absolute_difference_as_percent_of_the_mean_size": 17.9, "mean_absolute_difference_in_changes_between_members_as_percent_of_their_mean_size": 37.9}, "HSE06-D3 against r²SCAN+rVV10": {"on_each_member's_sign": {"agree": 3, "disagree": 0, "too_close_to_tell": 1}, "on_each_pair's_order": {"agree": 3, "disagree": 1, "too_close_to_tell": 2}, "mean_difference": -0.0075, "mean_absolute_difference_as_percent_of_the_mean_size": 33.9, "mean_absolute_difference_in_changes_between_members_as_percent_of_their_mean_size": 67.2}, "ωB97M-V against r²SCAN+rVV10": {"on_each_member's_sign": {"agree": 3, "disagree": 0, "too_close_to_tell": 1}, "on_each_pair's_order": {"agree": 2, "disagree": 1, "too_close_to_tell": 3}, "mean_difference": 0.0, "mean_absolute_difference_as_percent_of_the_mean_size": 35.7, "mean_absolute_difference_in_changes_between_members_as_percent_of_their_mean_size": 72.4}}}]}